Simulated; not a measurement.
{"formula": "Hf4Ir3Cu", "space_group": "Pmm2", "property": "plasma frequency and Fermi velocity", "method": {"name": "r²SCAN", "program": "The DFT code and BoltzTraP2 26.3.1", "known_error": "In our tests on 28 metals, its plasma frequencies missed the measured ones by 13% in the median and were mostly too high, most of all in the magnets Fe and FeSn, at 1.7 and 2.6 times the measured."}, "notes": ["BoltzTraP2 interpolated the bands from 1650 irreducible k-points. The sums over the Fermi surface are at 300 K, without spin–orbit coupling. The plasma frequency is Drude's, unscreened. All electrons are taken to have one mean free path λ, which isn't calculated. Correlations that make electrons heavier are left out."], "values": {"plasma_frequency_eV": 3.3, "rms_fermi_velocity_1e5_m_per_s": 3.79, "resistivity_times_mean_free_path_1e-16_ohm_m2": 18.4, "lowest_plasma_frequency_eV": 2.84, "highest_plasma_frequency_eV": 3.62, "resistivity_times_mean_free_path_along_best_axis_1e-16_ohm_m2": 15.6, "resistivity_times_mean_free_path_along_worst_axis_1e-16_ohm_m2": 22.7}, "structure": {"cell": {"a": 3.169, "b": 4.388, "c": 10.174}, "sites": [["Hf", "1a", 0, 0, 0], ["Hf", "1b", 0, 0.5, 0.2888], ["Hf", "1c", 0.5, 0, 0.4997], ["Hf", "1d", 0.5, 0.5, 0.7835], ["Ir", "1a", 0, 0, 0.7406], ["Ir", "1b", 0, 0.5, 0.5506], ["Ir", "1c", 0.5, 0, 0.2228], ["Cu", "1d", 0.5, 0.5, 0.0588]], "relaxed_in": "r²SCAN", "starting_structure": "a guess, made by putting other elements into another crystal's structure, and relaxing or resizing it with learned potentials"}, "ground_state": {"method": "r²SCAN", "program": "dft", "energy_above_hull_meV_per_atom": 33, "magnetic_order": "none"}, "notes_on_the_results": {"notes": ["The plasma frequency is 3.62 eV along b, 3.38 along a and 2.84 along c, with a root mean square of 3.30. On their own k-mesh, these sums have 0.51 states per eV and atom at the Fermi level.", "The resistivity times λ is 15.6 × 10⁻¹⁶ Ω m² along b, 18.1 along a and 22.7 along c, with a harmonic mean of 18.4."]}, "run_times": {"this_property": ["r²SCAN single point with band energies (8 atoms, 324 k-points, bands at 108 k-points): 39 s on 4 vCPUs (Intel Xeon).", "r²SCAN single point with band energies, 7 runs (8 atoms, 324 k-points): from 23 s (bands at 255 k-points) to 51 s (bands at 825 k-points) on 16 vCPUs (AMD EPYC), summing to 3.8 min.", "BoltzTraP2, band interpolation and Boltzmann transport, 4 runs (8 atoms): from 3 s (7 bands, 108 irreducible k-points) to 20 s (8 bands, 1,650 irreducible k-points) on 4 vCPUs (Intel Xeon), summing to 33 s.", "Together these used 65 vCPU-minutes."]}}